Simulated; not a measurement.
{"series": "Ideal strengths of zinc-blende AlAs", "what_changes": "the load", "about": "These values are gathered from the members' own records, and the series may have further members that aren't given here. A pair of members is compared in the methods that have both. The methods disagree on it if two put it in opposite orders, each by more than any stated margin, and it's otherwise too close to tell if one is within that margin. Signs are counted likewise. A percentage is null where the mean size is within the margin. Agreement between methods doesn't show that they're right.", "quantities": [{"quantity": "the peak stress, in GPa", "methods_and_checks": [{"for": ["tension along [1 0 0]", "tension along [1 1 0]", "tension along [1 1 1]", "tension along [2 1 0]", "tension along [2 1 1]", "tension along [2 2 1]"], "about": "The ideal strength is the first peak of the true stress against the engineering strain, along a path that keeps the cell's periodicity and the symmetry that the load leaves. It is an upper bound for a crystal with no defects, and real ones usually fail far below it. Each functional followed its own path in VASP 6.6.1 (a patched build), but any value of HSE06's is an estimate from a single point. On the cases calculated so far, the main method missed its check against published measurements, most of them taken from abstracts or at second hand: the limit in tension should be at least the strength of the best whiskers, nanowires and sheets, and was 2.4 times that at the median of 31 axes. But it was over 10% below in 5, mostly fcc metals along [1 1 0], whose measurements are themselves doubtful. Over all, the order was right in 84% of the pairs whose measurements differ by over 30%."}, {"for": ["compression along [1 0 0]", "compression along [1 1 0]", "compression along [1 1 1]", "uniaxial strain normal to (1 0 0)", "uniaxial strain normal to (1 1 0)", "uniaxial strain normal to (1 1 1)", "biaxial tension in (1 0 0)", "biaxial tension in (1 1 0)", "biaxial tension in (1 1 1)", "hydrostatic tension"], "about": "The ideal strength is the first peak of the true stress against the engineering strain, along a path that keeps the cell's periodicity and the symmetry that the load leaves. It is an upper bound for a crystal with no defects, and real ones usually fail far below it. Each functional followed its own path in VASP 6.6.1 (a patched build), but any value of HSE06's is an estimate from a single point. Values of this sort haven't been checked against measurements."}, {"for": ["shear on (0 0 1) along [1 0 0]", "shear on (0 0 1) along [1 1 0]", "shear on (1 1 0) along [0 0 1]", "shear on (1 1 0) along [1 -1 0]", "shear on (1 1 1) along [-1 -1 2]", "shear on (1 1 1) along [1 -1 0]", "shear on (1 1 1) along [1 1 -2]"], "about": "The ideal strength is the first peak of the true stress against the engineering strain, along a path that keeps the cell's periodicity and the symmetry that the load leaves. It is an upper bound for a crystal with no defects, and real ones usually fail far below it. Each functional followed its own path in VASP 6.6.1 (a patched build), but any value of HSE06's is an estimate from a single point. On the cases calculated so far, the main method missed its check against published measurements, most of them taken from abstracts or at second hand: a crystal's lowest limit in shear differed from the stress at an indenter's first pop-in by 38% (1.9 GPa) at the median of 22 crystals, and was the higher in 12, and the order was right in 83% of the pairs whose measurements differ by over 30%."}], "members": [{"member": "tension along [1 0 0]", "r2SCAN": 26.3, "PBEsol": 22.3, "RPBE": 21.1, "HSE06": 26.3}, {"member": "tension along [1 1 0]", "r2SCAN": 15.7, "PBEsol": 12.3, "RPBE": 13.2, "HSE06": 16.2}, {"member": "tension along [1 1 1]", "r2SCAN": 15.1, "PBEsol": 14.5, "RPBE": 12.1, "HSE06": 15.1}, {"member": "tension along [2 1 0]", "r2SCAN": 17.0, "PBEsol": 13.6, "RPBE": 14.3, "HSE06": 18.0}, {"member": "tension along [2 1 1]", "r2SCAN": 15.7, "PBEsol": 14.9, "RPBE": 12.7, "HSE06": 15.7}, {"member": "tension along [2 2 1]", "r2SCAN": 15.2, "PBEsol": 14.2, "RPBE": 12.4, "HSE06": 15.2}, {"member": "compression along [1 0 0]", "note": "In r²SCAN there is no peak. The stress hadn't clearly fallen at a strain of 30.0%, where the path was ended. Its highest was 10.3 GPa.", "PBEsol": 6.98, "RPBE": 8.24}, {"member": "compression along [1 1 0]", "note": "In r²SCAN the path becomes unstable at about 13.0% strain and 20.9 GPa, which is 72% of its highest stress, by a long elastic wave that runs along about (0, 0, 1) in x, y and z and moves the atoms along (0, 1, 0). Beyond that the crystal would leave this path. It may fail there, or turn into a less symmetric form that carries more, which wasn't followed. HSE06's estimate is rough, since on its coarser k-mesh the same estimate of r²SCAN's own stress is 20% off.", "r2SCAN": 28.9, "PBEsol": 21.3, "RPBE": 23.5, "HSE06": 29.1}, {"member": "compression along [1 1 1]", "note": "HSE06's estimate is rough, since on its coarser k-mesh the same estimate of r²SCAN's own stress is 11% off.", "r2SCAN": 26.4, "PBEsol": 18.9, "RPBE": 20.7, "HSE06": 25.8}, {"member": "shear on (0 0 1) along [1 0 0]", "r2SCAN": 14.7, "PBEsol": 10.9, "RPBE": 12.0, "HSE06": 14.8}, {"member": "shear on (0 0 1) along [1 1 0]", "r2SCAN": 13.3, "PBEsol": 10.9, "RPBE": 10.9, "HSE06": 13.5}, {"member": "shear on (1 1 0) along [0 0 1]", "r2SCAN": 16.0, "PBEsol": 13.1, "RPBE": 13.0, "HSE06": 15.9}, {"member": "shear on (1 1 0) along [1 -1 0]", "note": "HSE06's estimate is rough, since on its coarser k-mesh the same estimate of r²SCAN's own stress is 6% off. The peak is far out, so a distortion that the path forbids may well set in much earlier.", "r2SCAN": 8.68, "PBEsol": 5.5, "RPBE": 6.59, "HSE06": 7.97}, {"member": "shear on (1 1 1) along [-1 -1 2]", "note": "In r²SCAN the path becomes unstable at about 28.5% strain and 12.1 GPa, which is 97% of its highest stress, by a long elastic wave that runs along about (-0.4, 0, 0.9) in x, y and z and moves the atoms along (0, -1, 0). Beyond that the crystal would leave this path. It may fail there, or turn into a less symmetric form that carries more, which wasn't followed.", "r2SCAN": 12.5, "PBEsol": 9.83, "RPBE": 10.1, "HSE06": 12.2}, {"member": "shear on (1 1 1) along [1 -1 0]", "r2SCAN": 7.64, "PBEsol": 5.56, "RPBE": 6.41, "HSE06": 7.57}, {"member": "shear on (1 1 1) along [1 1 -2]", "note": "The peak is far out, so a distortion that the path forbids may well set in much earlier.", "r2SCAN": 6.8, "PBEsol": 4.74, "RPBE": 5.59, "HSE06": 6.47}, {"member": "uniaxial strain normal to (1 0 0)", "r2SCAN": 24.8, "PBEsol": 22.1, "RPBE": 20.0, "HSE06": 26.6}, {"member": "uniaxial strain normal to (1 1 0)", "r2SCAN": 16.9, "PBEsol": 16.0, "RPBE": 13.9, "HSE06": 17.1}, {"member": "uniaxial strain normal to (1 1 1)", "r2SCAN": 14.7, "PBEsol": 14.0, "RPBE": 11.8, "HSE06": 14.7}, {"member": "biaxial tension in (1 0 0)", "note": "HSE06's estimate is rough, since on its coarser k-mesh the same estimate of r²SCAN's own stress is 9% off.", "r2SCAN": 14.7, "PBEsol": 10.4, "RPBE": 11.8, "HSE06": 14.9}, {"member": "biaxial tension in (1 1 0)", "r2SCAN": 14.2, "PBEsol": 13.5, "RPBE": 11.5, "HSE06": 14.3}, {"member": "biaxial tension in (1 1 1)", "r2SCAN": 14.6, "PBEsol": 13.8, "RPBE": 11.9, "HSE06": 14.7}, {"member": "hydrostatic tension", "r2SCAN": 12.5, "PBEsol": 11.8, "RPBE": 10.1, "HSE06": 12.5}], "agreement": {"margin": 0.2, "all methods": {"on_each_member's_sign": {"agree": 23, "disagree": 0}, "on_each_pair's_order": {"agree": 208, "disagree": 29, "too_close_to_tell": 16}}, "RPBE against PBEsol": {"on_each_member's_sign": {"agree": 23, "disagree": 0}, "on_each_pair's_order": {"agree": 210, "disagree": 27, "too_close_to_tell": 16}, "mean_difference": -0.317, "mean_absolute_difference_as_percent_of_the_mean_size": 10.7, "mean_absolute_difference_in_changes_between_members_as_percent_of_their_mean_size": 32.1}, "r2SCAN against PBEsol": {"on_each_member's_sign": {"agree": 22, "disagree": 0}, "on_each_pair's_order": {"agree": 190, "disagree": 24, "too_close_to_tell": 17}, "mean_difference": 2.64, "mean_absolute_difference_as_percent_of_the_mean_size": 19.8, "mean_absolute_difference_in_changes_between_members_as_percent_of_their_mean_size": 39.4}, "HSE06 against PBEsol": {"on_each_member's_sign": {"agree": 22, "disagree": 0}, "on_each_pair's_order": {"agree": 191, "disagree": 25, "too_close_to_tell": 15}, "mean_difference": 2.75, "mean_absolute_difference_as_percent_of_the_mean_size": 20.6, "mean_absolute_difference_in_changes_between_members_as_percent_of_their_mean_size": 41.4}}}, {"quantity": "the strain at the peak, in per cent", "methods_and_checks": [{"for": ["tension along [1 0 0]", "tension along [1 1 0]", "tension along [1 1 1]", "tension along [2 1 0]", "tension along [2 1 1]", "tension along [2 2 1]"], "about": "The ideal strength is the first peak of the true stress against the engineering strain, along a path that keeps the cell's periodicity and the symmetry that the load leaves. It is an upper bound for a crystal with no defects, and real ones usually fail far below it. Each functional followed its own path in VASP 6.6.1 (a patched build), but any value of HSE06's is an estimate from a single point. On the cases calculated so far, the main method missed its check against published measurements, most of them taken from abstracts or at second hand: the limit in tension should be at least the strength of the best whiskers, nanowires and sheets, and was 2.4 times that at the median of 31 axes. But it was over 10% below in 5, mostly fcc metals along [1 1 0], whose measurements are themselves doubtful. Over all, the order was right in 84% of the pairs whose measurements differ by over 30%."}, {"for": ["compression along [1 0 0]", "compression along [1 1 0]", "compression along [1 1 1]", "uniaxial strain normal to (1 0 0)", "uniaxial strain normal to (1 1 0)", "uniaxial strain normal to (1 1 1)", "biaxial tension in (1 0 0)", "biaxial tension in (1 1 0)", "biaxial tension in (1 1 1)", "hydrostatic tension"], "about": "The ideal strength is the first peak of the true stress against the engineering strain, along a path that keeps the cell's periodicity and the symmetry that the load leaves. It is an upper bound for a crystal with no defects, and real ones usually fail far below it. Each functional followed its own path in VASP 6.6.1 (a patched build), but any value of HSE06's is an estimate from a single point. Values of this sort haven't been checked against measurements."}, {"for": ["shear on (0 0 1) along [1 0 0]", "shear on (0 0 1) along [1 1 0]", "shear on (1 1 0) along [0 0 1]", "shear on (1 1 0) along [1 -1 0]", "shear on (1 1 1) along [-1 -1 2]", "shear on (1 1 1) along [1 -1 0]", "shear on (1 1 1) along [1 1 -2]"], "about": "The ideal strength is the first peak of the true stress against the engineering strain, along a path that keeps the cell's periodicity and the symmetry that the load leaves. It is an upper bound for a crystal with no defects, and real ones usually fail far below it. Each functional followed its own path in VASP 6.6.1 (a patched build), but any value of HSE06's is an estimate from a single point. On the cases calculated so far, the main method missed its check against published measurements, most of them taken from abstracts or at second hand: a crystal's lowest limit in shear differed from the stress at an indenter's first pop-in by 38% (1.9 GPa) at the median of 22 crystals, and was the higher in 12, and the order was right in 83% of the pairs whose measurements differ by over 30%."}], "members": [{"member": "tension along [1 0 0]", "r2SCAN": 35.0, "PBEsol": 30.0, "RPBE": 32.5}, {"member": "tension along [1 1 0]", "r2SCAN": 27.5, "PBEsol": 20.0, "RPBE": 25.0}, {"member": "tension along [1 1 1]", "r2SCAN": 17.5, "PBEsol": 17.5, "RPBE": 16.2}, {"member": "tension along [2 1 0]", "r2SCAN": 27.5, "PBEsol": 21.0, "RPBE": 26.4}, {"member": "tension along [2 1 1]", "r2SCAN": 20.0, "PBEsol": 20.0, "RPBE": 18.8}, {"member": "tension along [2 2 1]", "r2SCAN": 20.0, "PBEsol": 20.0, "RPBE": 19.0}, {"member": "compression along [1 0 0]", "note": "In r²SCAN there is no peak. The stress hadn't clearly fallen at a strain of 30.0%, where the path was ended. Its highest was 10.3 GPa.", "PBEsol": 20.0, "RPBE": 22.0}, {"member": "compression along [1 1 0]", "note": "In r²SCAN the path becomes unstable at about 13.0% strain and 20.9 GPa, which is 72% of its highest stress, by a long elastic wave that runs along about (0, 0, 1) in x, y and z and moves the atoms along (0, 1, 0). Beyond that the crystal would leave this path. It may fail there, or turn into a less symmetric form that carries more, which wasn't followed. HSE06's estimate is rough, since on its coarser k-mesh the same estimate of r²SCAN's own stress is 20% off.", "r2SCAN": 18.0, "PBEsol": 16.0, "RPBE": 17.3}, {"member": "compression along [1 1 1]", "note": "HSE06's estimate is rough, since on its coarser k-mesh the same estimate of r²SCAN's own stress is 11% off.", "r2SCAN": 24.0, "PBEsol": 21.1, "RPBE": 22.0}, {"member": "shear on (0 0 1) along [1 0 0]", "r2SCAN": 31.5, "PBEsol": 28.0, "RPBE": 31.5}, {"member": "shear on (0 0 1) along [1 1 0]", "r2SCAN": 31.5, "PBEsol": 29.9, "RPBE": 31.5}, {"member": "shear on (1 1 0) along [0 0 1]", "r2SCAN": 29.8, "PBEsol": 26.7, "RPBE": 29.8}, {"member": "shear on (1 1 0) along [1 -1 0]", "note": "HSE06's estimate is rough, since on its coarser k-mesh the same estimate of r²SCAN's own stress is 6% off. The peak is far out, so a distortion that the path forbids may well set in much earlier.", "r2SCAN": 49.0, "PBEsol": 35.0, "RPBE": 42.0}, {"member": "shear on (1 1 1) along [-1 -1 2]", "note": "In r²SCAN the path becomes unstable at about 28.5% strain and 12.1 GPa, which is 97% of its highest stress, by a long elastic wave that runs along about (-0.4, 0, 0.9) in x, y and z and moves the atoms along (0, -1, 0). Beyond that the crystal would leave this path. It may fail there, or turn into a less symmetric form that carries more, which wasn't followed.", "r2SCAN": 31.5, "PBEsol": 28.0, "RPBE": 29.9}, {"member": "shear on (1 1 1) along [1 -1 0]", "r2SCAN": 35.0, "PBEsol": 28.0, "RPBE": 31.5}, {"member": "shear on (1 1 1) along [1 1 -2]", "note": "The peak is far out, so a distortion that the path forbids may well set in much earlier.", "r2SCAN": 42.0, "PBEsol": 31.5, "RPBE": 35.0}, {"member": "uniaxial strain normal to (1 0 0)", "r2SCAN": 36.0, "PBEsol": 36.0, "RPBE": 36.0}, {"member": "uniaxial strain normal to (1 1 0)", "r2SCAN": 27.0, "PBEsol": 27.0, "RPBE": 27.0}, {"member": "uniaxial strain normal to (1 1 1)", "r2SCAN": 16.5, "PBEsol": 18.0, "RPBE": 15.0}, {"member": "biaxial tension in (1 0 0)", "note": "HSE06's estimate is rough, since on its coarser k-mesh the same estimate of r²SCAN's own stress is 9% off.", "r2SCAN": 22.0, "PBEsol": 18.0, "RPBE": 20.0}, {"member": "biaxial tension in (1 1 0)", "r2SCAN": 18.0, "PBEsol": 18.0, "RPBE": 16.0}, {"member": "biaxial tension in (1 1 1)", "r2SCAN": 20.0, "PBEsol": 22.0, "RPBE": 20.0}, {"member": "hydrostatic tension", "r2SCAN": 16.0, "PBEsol": 16.0, "RPBE": 14.0}], "agreement": {"margin": 2.0, "all methods": {"on_each_member's_sign": {"agree": 23, "disagree": 0}, "on_each_pair's_order": {"agree": 173, "disagree": 1, "too_close_to_tell": 79}}, "RPBE against PBEsol": {"on_each_member's_sign": {"agree": 23, "disagree": 0}, "on_each_pair's_order": {"agree": 177, "disagree": 0, "too_close_to_tell": 76}, "mean_difference": 1.33, "mean_absolute_difference_as_percent_of_the_mean_size": 10.2, "mean_absolute_difference_in_changes_between_members_as_percent_of_their_mean_size": 44.4}, "r2SCAN against PBEsol": {"on_each_member's_sign": {"agree": 22, "disagree": 0}, "on_each_pair's_order": {"agree": 160, "disagree": 1, "too_close_to_tell": 70}, "mean_difference": 3.07, "mean_absolute_difference_as_percent_of_the_mean_size": 14.1, "mean_absolute_difference_in_changes_between_members_as_percent_of_their_mean_size": 62.0}}}]}